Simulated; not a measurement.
{"film": "amorphous Sn–Zn oxide (Sn:Zn = 2:1)", "defect": "one H in an oxygen vacancy", "series": "Single H atoms in oxygen vacancies in amorphous Sn–Zn oxide (Sn:Zn = 2:1), from site to site", "method": "Plane-wave PAW DFT in our DFT code, at the one k-point (¼, ¼, ¼) and at the film's own fixed lattice. r²SCAN found the structures, with the middle of a smooth cutoff at 330 eV in the searches and then at 540 eV. HSE06, DD-PBE0 and HISS are single points at those structures, at 510 eV. DD-PBE0 has 1/ε∞ = 0.261 of exact exchange, by the film's calculated ε∞, and HISS is a double range-separated hybrid. An even number of electrons was relaxed without spin, and then tested for a lower magnetic state in r²SCAN, but in the hybrids only at saddles with a narrow gap. \"HSE06, relaxed\" is no single point, but has each structure converged again in HSE06. At each charge DFT relaxed starting structures about the site, and for a full shell that stayed there a learned potential proposed more. The lowest form at the site was taken, which needn't be the lowest in the cell. Where hops were searched, it then settled, step by step, into any lower minimum that it reaches with its electrons kept, either over less than 0.2 eV or, if that minimum is no hop away, by a way no higher than its lowest hop. Values are for the settled form unless they say otherwise. Only forms with the H on metal were searched, and a hydroxyl beside trapped electrons may lie lower, as one did by 1.1 eV in r²SCAN in a cell of amorphous SnO₂. Further electrons count as the defect's if a metal within 4.2 Å of the H has a good share of them, so their trap may be a new bond beside it. Some starts at −1 moved metals, an O or the H by 1 to 3 Å to make room for one, and how fast such a form arises is unknown. The learned potential followed up only the first round of those starts, and only where that gave a new or lower form. A hop moves an O or H by over 1.5 Å to another site, or changes what an H is bonded to. It keeps any trapped electrons at every minimum and saddle on its way, and in r²SCAN has a barrier back of at least 0.15 eV. Its barrier is r²SCAN's highest saddle over the start, with no zero-point energy or correction for images. Where it has several, those within 0.1 eV of that one were tested too, and some lower ones, as where its prefactor is large. Its rate adds the waiting time over any of them that lengthens the wait by a quarter or more in some method. An untested one may still be the slowest. A rate is along that one way, and counts no time in any minimum but the start. A hop's end may fall further. A single hop may be undone, so these aren't the activation energies of diffusion. Climbing-image nudged elastic bands (NEBs) ran towards the likeliest neighbouring minima. A saddle was sought at each hump, and any that converged was relaxed down both sides, until saddles, or NEBs with no hump, joined the two ends, or a few rounds had run. The lowest hops found are given, with each sort of end in turn. Rates are from harmonic transition-state theory with quantum modes and no thermal expansion, times Skodje and Truhlar's tunnelling factor for a parabolic barrier. A prefactor is one saddle's rate divided by exp(−barrier/kT), so it includes the zero-point energy, which the barrier leaves out. Every method's rate has r²SCAN's prefactor, in which any other mode within 15 cm⁻¹ of zero counts as 15. The modes are the whole cell's, at the lower cutoff. Structures and charges are r²SCAN's. A metal counts as bonded to O and to H within 2.6 and 2.35 Å for Sn and 2.5 and 2.25 Å for Zn. A bond to O is broken or made if it passes that by 0.15 Å on both sides. Coordinates are in Å from the O, the vacant site, the H or the middle of two H.", "film's_making": "The film is modelled by 6 cubic and periodic cells of 152 atoms, with no surface and no hydrogen of their own. They're fully oxidised (Sn at +4, Zn at +2), so no cation dopes them, and they have no carriers. A learned potential cooled each from a melt, at 30 K/ps from 1,900 to 700 K, at no pressure. Its cations began mixed at random, and cells so small can't show whether they would separate. r²SCAN relaxed the cells to zero pressure, though a cube keeps a shear stress, mostly of 1 to 2 GPa, and aged them: it put a vacancy (neutral, and +2) or a proton at each O, or a hydride beside each metal atom, relaxed, undid that and relaxed again, and kept forms that were over 0.04 eV lower with no O–O or metal–metal bond. A wider search can still find lower ones. A sputtered or ALD film isn't made so, and its structure may differ.", "known_errors": "A random sample of defects was repeated, across some tens of amorphous oxides of In or Sn with various other cations. At the same structures, 55 r²SCAN barriers differed in VASP by 0.04 eV (root mean square; 5% of their mean). Against the RPA at the same structures, 227 barriers differed by 14% of their mean in r²SCAN, 8% in HSE06, 7% in DD-PBE0 and 18% in HISS (root mean squares). On average r²SCAN's were 7% lower, and HISS's 7% higher. The following tests are of the same methods in amorphous In–Ga–Zn oxides, and not in this film. At 34 sites r²SCAN's search was repeated with twice the effort and another seed. Of their 50 lowest barriers, 37 stayed within 0.05 eV. The rest moved by a median of 24%, and three several-fold, mostly as the defect began in another form. At the full cutoff and with opposite finite differences, 12 hops' r²SCAN prefactors moved by 0.08 of a decade (root mean square; 20%), but the harmonic approximation itself wasn't tested. Converged again in cells eight times as large, in r²SCAN at the lower cutoff, 61 barriers moved by 0.10 eV (root mean square; 12% of their mean), and most where the defect rearranges the film widely. Nine more had saddles whose filled level lay over r²SCAN's conduction edge or within 0.3 eV of it, and at least four of those ionised. Even with their electrons kept at the defect, the nine fell by 25% on average (17% in HSE06 at those structures), and two by over 75%.", "lab_check": "Nothing that this method gives for defects in this film has been checked against measurements. Against six measured amorphous oxides with Sn or Mg, HSE06's gaps were on average 31% too narrow, and HISS's and DD-PBE0's 12 and 15% off (root mean squares). What follows is of the same method in oxides of In, Ga and Zn alone. We found no measured barrier or rate that is known to be this defect's, so these values are unchecked. Models of films' anneals and transistors' drift that were built on like calculations have missed their tests against measurements.", "cell": {"atoms": "Sn38 Zn19 O95", "side_Å": 12.52, "film's_density_g/cm³": 6.33}, "site": "cell 2, site 141 (SnZn3), an O that was chosen at random, apart from its cell's others", "charges": [{"charge": "+1", "start": {"vacant_O_site_in_the_perfect_film": {"its_metals_(and_how_many_O_each_has)": "Zn at 1.90 Å (4 O), Zn at 1.97 Å (5 O), Zn at 2.02 Å (4 O), Sn at 2.21 Å (6 O)", "Bader_charge_e": -1.27, "electron's_potential_energy_over_the_mean_at_O_eV": -0.01}, "hydrogen_is": "H on metal", "hydrogen": [{"nearest_O_Å": 2.747, "its_metals": "Zn at 1.63 Å (3 O), Zn at 1.71 Å (3 O)", "Bader_charge_e": -0.43}]}, "search": "48 relaxations at neighbouring places, 42 NEBs and 41 saddles", "ionising": "It can give electrons to the conduction band, as it becomes a hydroxyl. In r²SCAN the lowest such way found has its top 2.22 eV over the start. That is only an upper bound, and has no rate, since the band lies well over its true edge at this k-point.", "hops": [{"hop": "from H on metal to a hydroxyl", "saddles_on_the_way": 3, "H_moves_Å": [2.73], "film's_change": {"furthest_move": "Zn by 1.36 Å", "move_over_0.5_Å": "3 Zn, 5 O and 1 Sn", "bonds_broken": "2 Sn–O and 3 Zn–O", "bonds_made": "2 Sn–O and 3 Zn–O"}, "saddle": {"its_unstable_mode_moves_most": "H", "hydrogen": [{"nearest_O_Å": 1.399, "next_O_Å": 2.78, "between_those_O_Å": 2.8, "nearest_O's_metals": "Zn at 2.07 Å (4 O), Sn at 2.12 Å (6 O), Sn at 2.18 Å (6 O)", "its_metals": "Zn at 1.90 Å (4 O), Zn at 2.00 Å (3 O), Zn at 2.23 Å (3 O)", "Bader_charge_e": 0.02}], "atoms_within_3.5_Å_of_the_moving_H_xyz": "H 0.00 0.00 0.00; O 0.83 0.66 0.91; Zn 0.76 1.41 -1.02; Zn -1.49 -0.96 -0.93; Zn 0.98 -1.07 -1.68; Sn 1.89 -1.08 1.53; O 2.48 -1.18 -0.42; O 0.17 -1.30 2.62; O -2.31 -1.67 0.83; O -0.02 3.08 -0.95; O -1.04 2.46 1.86; O 2.67 1.61 -1.06; Sn 0.97 2.40 2.22; O 1.35 0.54 -3.09", "imaginary_wavenumber_cm⁻¹": 1410}, "end": {"hydrogen_is": "a hydroxyl", "hydrogen": [{"nearest_O_Å": 0.973, "next_O_Å": 2.04, "between_those_O_Å": 2.57, "nearest_O's_metals": "Zn at 2.11 Å (4 O), Sn at 2.19 Å (6 O), Sn at 2.25 Å (6 O)", "Bader_charge_e": 0.59}], "trapped_electrons": {"of_the_highest_filled_level": "Zn with 3 O has 19% (and gains 0.47 e), Zn with 3 O has 15% (and gains 0.43 e), Zn with 4 O has 14% (and gains 0.30 e)", "closest_of_those_metals": "Zn–Zn at 2.41 Å, against 2.96 in the perfect film"}}, "end_over_the_start_eV": {"r²SCAN": 0.27, "HSE06": 0.27, "DD-PBE0": 0.29, "HISS": 0.58, "HSE06, relaxed": 0.27}, "barrier_eV": {"r²SCAN": 1.66, "HSE06": 1.77, "DD-PBE0": 1.8, "HISS": 2.19, "HSE06, relaxed": 1.76}, "barrier's_range_across_methods": {"eV": 0.53, "percent_of_their_mean": 29}, "zero-point_change_eV": -0.14, "rates": {"100 °C": {"prefactor_THz": 34000.0, "log10_of_the_rate_per_second": {"r²SCAN": -5.8, "HSE06": -7.3, "DD-PBE0": -7.8, "HISS": -13.0, "HSE06, relaxed": -7.3}, "range_in_decades": 7.2, "H's_rate_over_D's": 5.9}, "250 °C": {"prefactor_THz": 5500.0, "log10_of_the_rate_per_second": {"r²SCAN": -0.2, "HSE06": -1.3, "DD-PBE0": -1.6, "HISS": -5.3, "HSE06, relaxed": -1.2}, "range_in_decades": 5.1, "H's_rate_over_D's": 2.4}, "400 °C": {"prefactor_THz": 2900.0, "log10_of_the_rate_per_second": {"r²SCAN": 3.1, "HSE06": 2.2, "DD-PBE0": 2.0, "HISS": -0.9, "HSE06, relaxed": 2.3}, "range_in_decades": 4.0, "H's_rate_over_D's": 1.9}}, "notes": ["Its prefactor is unusually large, as the modes are much softer at the saddle. The harmonic rate may be too high, or another of its saddles may limit it."]}, {"hop": "from H on metal to a hydroxyl", "saddles_on_the_way": 3, "H_moves_Å": [2.74], "film's_change": {"furthest_move": "Zn by 1.32 Å", "move_over_0.5_Å": "3 Zn, 5 O and 1 Sn", "bonds_broken": "2 Sn–O and 4 Zn–O", "bonds_made": "2 Sn–O and 3 Zn–O"}, "saddle": {"its_unstable_mode_moves_most": "H", "hydrogen": [{"nearest_O_Å": 1.417, "next_O_Å": 2.53, "between_those_O_Å": 2.78, "nearest_O's_metals": "Sn at 2.01 Å (6 O), Sn at 2.05 Å (6 O)", "its_metals": "Zn at 1.82 Å (3 O), Zn at 2.01 Å (3 O)", "Bader_charge_e": -0.02}], "atoms_within_3.5_Å_of_the_moving_H_xyz": "H 0.00 0.00 0.00; O 0.87 0.40 -1.04; Zn 0.26 1.01 1.49; Zn 0.65 -1.79 0.64; Zn -1.86 -1.03 0.97; O -0.16 -2.18 -1.27; Sn 0.38 -0.77 -2.61; O 2.20 1.44 1.14; O 2.11 -1.31 1.85; Sn 2.68 1.33 -0.80; O -0.37 2.83 1.29; O -1.41 0.26 -2.92; O 0.63 0.59 3.32", "imaginary_wavenumber_cm⁻¹": 1371}, "end": {"hydrogen_is": "a hydroxyl", "hydrogen": [{"nearest_O_Å": 0.97, "next_O_Å": 2.27, "between_those_O_Å": 2.71, "nearest_O's_metals": "Sn at 2.08 Å (6 O), Sn at 2.09 Å (6 O)", "Bader_charge_e": 0.61}], "trapped_electrons": {"of_the_highest_filled_level": "Zn with 3 O has 17% (and gains 0.43 e), Zn with 2 O has 16% (and gains 0.51 e), Zn with 3 O has 13% (and gains 0.30 e)", "closest_of_those_metals": "Zn–Zn at 2.44 Å, against 3.29 in the perfect film"}}, "end_over_the_start_eV": {"r²SCAN": 0.76, "HSE06": 0.78, "DD-PBE0": 0.8, "HISS": 1.09, "HSE06, relaxed": 0.77}, "barrier_eV": {"r²SCAN": 1.85, "HSE06": 1.94, "DD-PBE0": 1.98, "HISS": 2.38, "HSE06, relaxed": 1.93}, "barrier's_range_across_methods": {"eV": 0.54, "percent_of_their_mean": 27}, "zero-point_change_eV": -0.15, "rates": {"100 °C": {"prefactor_THz": 36000.0, "log10_of_the_rate_per_second": {"r²SCAN": -8.4, "HSE06": -9.6, "DD-PBE0": -10.1, "HISS": -15.6, "HSE06, relaxed": -9.5}, "range_in_decades": 7.2, "H's_rate_over_D's": 5.1}, "250 °C": {"prefactor_THz": 6500.0, "log10_of_the_rate_per_second": {"r²SCAN": -2.0, "HSE06": -2.9, "DD-PBE0": -3.2, "HISS": -7.2, "HSE06, relaxed": -2.8}, "range_in_decades": 5.2, "H's_rate_over_D's": 2.4}, "400 °C": {"prefactor_THz": 3500.0, "log10_of_the_rate_per_second": {"r²SCAN": 1.7, "HSE06": 1.0, "DD-PBE0": 0.7, "HISS": -2.3, "HSE06, relaxed": 1.1}, "range_in_decades": 4.0, "H's_rate_over_D's": 1.9}}, "notes": ["Its prefactor is unusually large, as the modes are much softer at the saddle. The harmonic rate may be too high, or another of its saddles may limit it."]}, {"hop": "H moves among the metals", "saddles_on_the_way": 2, "H_moves_Å": [3.0], "film's_change": {"furthest_move": "Zn by 1.75 Å", "move_over_0.5_Å": "1 Zn", "bonds_broken": "1 Zn–O", "bonds_made": "2 Zn–O"}, "saddle": {"its_unstable_mode_moves_most": "H", "hydrogen": [{"nearest_O_Å": 2.482, "its_metals": "Zn at 1.68 Å (3 O), Zn at 2.19 Å (3 O)", "Bader_charge_e": -0.39}], "atoms_within_3.5_Å_of_the_moving_H_xyz": "H 0.00 0.00 0.00; Zn -0.10 -0.99 1.35; Zn 1.83 0.90 -0.79; O 2.26 0.35 0.97; O 0.14 2.13 1.54; Zn -1.56 1.12 1.80; O -1.34 -2.21 0.56; O -2.24 -0.75 -1.86; O 1.20 2.64 -1.15; O 1.40 -1.96 2.09; O -3.20 0.15 0.94; O -1.33 -0.72 3.11", "imaginary_wavenumber_cm⁻¹": 296}, "end": {"hydrogen_is": "H on metal", "hydrogen": [{"nearest_O_Å": 2.415, "its_metals": "Zn at 1.62 Å (4 O), Zn at 1.63 Å (3 O)", "Bader_charge_e": -0.36}]}, "end_over_the_start_eV": {"r²SCAN": 1.2, "HSE06": 1.24, "DD-PBE0": 1.24, "HISS": 1.29, "HSE06, relaxed": 1.25}, "barrier_eV": {"r²SCAN": 1.92, "HSE06": 2.03, "DD-PBE0": 2.04, "HISS": 2.23, "HSE06, relaxed": 2.03}, "barrier's_range_across_methods": {"eV": 0.31, "percent_of_their_mean": 15}, "zero-point_change_eV": -0.06, "rates": {"100 °C": {"prefactor_THz": 44.0, "log10_of_the_rate_per_second": {"r²SCAN": -12.3, "HSE06": -13.7, "DD-PBE0": -13.9, "HISS": -16.4, "HSE06, relaxed": -13.8}, "range_in_decades": 4.1, "H's_rate_over_D's": 1.6}, "250 °C": {"prefactor_THz": 30.0, "log10_of_the_rate_per_second": {"r²SCAN": -5.0, "HSE06": -6.0, "DD-PBE0": -6.1, "HISS": -8.0, "HSE06, relaxed": -6.1}, "range_in_decades": 3.0, "H's_rate_over_D's": 1.5}, "400 °C": {"prefactor_THz": 25.0, "log10_of_the_rate_per_second": {"r²SCAN": -1.0, "HSE06": -1.8, "DD-PBE0": -1.8, "HISS": -3.3, "HSE06, relaxed": -1.8}, "range_in_decades": 2.3, "H's_rate_over_D's": 1.4}}}]}], "note_on_the_runs": "A run of rough relaxations has up to four, with the time of all and the steps of the longest.", "run_times": ["rough r²SCAN relaxations of a search, in our DFT code, 15 runs (152 atoms): 371 to 1,388 s each on 4 vCPUs (AMD EPYC, Intel Xeon).", "rough r²SCAN bands, with their saddles and descents, in our DFT code, 42 runs (152 atoms): 277 to 3,205 s each on 4 vCPUs (AMD EPYC, Intel Xeon).", "r²SCAN saddle search and single point, in our DFT code, 4 runs (152 atoms): 733 to 1,059 s each on 8 vCPUs (Intel Xeon).", "single points in HSE06, DD-PBE0, HISS, with the search for lower states, in our DFT code, 6 runs (152 atoms): 596 to 1,646 s each on 16 vCPUs (AMD EPYC, Intel Xeon).", "HSE06 saddle search and single point, in our DFT code, 3 runs (152 atoms): 594 to 636 s each on 16 vCPUs (AMD EPYC).", "r²SCAN relaxation and single point, in our DFT code, 3 runs (152 atoms): 565 to 583 s each on 8 vCPUs (Intel Xeon).", "HSE06 relaxation and single point, in our DFT code, 3 runs (152 atoms): 379 to 522 s each on 16 vCPUs (AMD EPYC, Intel Xeon).", "the whole cell's rough r²SCAN force constants, by finite differences, in our DFT code, 4 runs (152 atoms): 139 to 155 s each on one H100."]}